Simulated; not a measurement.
{"series": "Vacancies, alone or with a guest, diffusing along the coincidence interface of B20 CoSi(001) with bcc Ta(110)", "what_changes": "the moving element", "about": "These values are gathered from the members' own records, and the series may have further members that aren't given here. A pair of members is compared in the methods that have both. The methods disagree on it if two put it in opposite orders, each by more than any stated margin, and it's otherwise too close to tell if one is within that margin. Signs are counted likewise. A percentage is null where the mean size is within the margin. Agreement between methods doesn't show that they're right.", "quantities": [{"quantity": "migration barrier in the easiest direction, in eV", "methods_and_checks": ["r²SCAN forms and saddles in the DFT code, from a learned potential's search, with the other methods as single points on those structures, scaled to their own lattices. They're at 0 K, with one defect in a small periodic cell. Each migration barrier counts from the lowest state in its own cell, so an interface that binds the mover can have a higher one than the crystal and still carry more. A migration barrier leaves out the cost of forming the defect. Antisites weren't sought beside a guest, while one of the host's own defects stands for any small group that was found with that atom less or more. Guests weren't tried inside the liner or cap. This sort missed its lab check, of activation energies along wires' interfaces. Differences between liners or caps were off by 0.39 eV, or 128% of their measured size. Real liners and caps are often amorphous, and ours are crystals."], "members": [{"member": "the Si vacancy", "note": "At the interface its lowest form is Co on Si and an empty site of Co, which in r²SCAN is 0.25 eV under the lowest listed one with no antisite. For the Si vacancy, at the interface: in r²SCAN, the cell without the defect is magnetic, which may be an artefact. For the Si vacancy, at the interface: the final single point at its lowest form is magnetic, which lowers it by 0.24 eV in r²SCAN, and it wasn't relaxed in that state. For the Si vacancy, at the interface: the final single point at its highest point along [100] is magnetic, which lowers it by 0.26 eV in r²SCAN, and it wasn't relaxed in that state. r²SCAN gives CoSi moments here that are probably that functional's error, and which have moved its values at such interfaces by up to about 30%. So the other methods are the better guide.", "r²SCAN": 1.94, "PBEsol": 1.98, "RPBE": 1.76}, {"member": "the Co vacancy", "note": "For the Co vacancy, at the interface: in r²SCAN, the cell without the defect is magnetic, which may be an artefact. For the Co vacancy, at the interface: the final single point at its lowest form is magnetic, which lowers it by 0.11 eV in r²SCAN, and it wasn't relaxed in that state. For the Co vacancy, at the interface: the final single point at its highest point along [100] is magnetic, which lowers it by 0.31 eV in r²SCAN, and it wasn't relaxed in that state. r²SCAN gives CoSi moments here that are probably that functional's error, and which have moved its values at such interfaces by up to about 30%. So the other methods are the better guide.", "r²SCAN": 3.0, "PBEsol": 3.15, "RPBE": 2.75}], "agreement": {"margin": 0.05, "all methods": {"on_each_member's_sign": {"agree": 2, "disagree": 0}, "on_each_pair's_order": {"agree": 1, "disagree": 0}}, "PBEsol against r²SCAN": {"on_each_member's_sign": {"agree": 2, "disagree": 0}, "on_each_pair's_order": {"agree": 1, "disagree": 0}, "mean_difference": 0.095, "mean_absolute_difference_as_percent_of_the_mean_size": 3.8, "mean_absolute_difference_in_changes_between_members_as_percent_of_their_mean_size": 10.4}, "RPBE against r²SCAN": {"on_each_member's_sign": {"agree": 2, "disagree": 0}, "on_each_pair's_order": {"agree": 1, "disagree": 0}, "mean_difference": -0.215, "mean_absolute_difference_as_percent_of_the_mean_size": 8.7, "mean_absolute_difference_in_changes_between_members_as_percent_of_their_mean_size": 6.6}}}, {"quantity": "segregation energy of the lowest state, in eV (negative where it's bound)", "methods_and_checks": ["r²SCAN forms and saddles in the DFT code, from a learned potential's search, with the other methods as single points on those structures, scaled to their own lattices. They're at 0 K, with one defect in a small periodic cell. Each migration barrier counts from the lowest state in its own cell, so an interface that binds the mover can have a higher one than the crystal and still carry more. A migration barrier leaves out the cost of forming the defect. Antisites weren't sought beside a guest, while one of the host's own defects stands for any small group that was found with that atom less or more. Guests weren't tried inside the liner or cap. This sort missed its lab check, of activation energies along wires' interfaces. Differences between liners or caps were off by 0.39 eV, or 128% of their measured size. Real liners and caps are often amorphous, and ours are crystals. "], "members": [{"member": "the Si vacancy", "note": "At the interface its lowest form is Co on Si and an empty site of Co, which in r²SCAN is 0.25 eV under the lowest listed one with no antisite. For the Si vacancy, at the interface: in r²SCAN, the cell without the defect is magnetic, which may be an artefact. For the Si vacancy, at the interface: the final single point at its lowest form is magnetic, which lowers it by 0.24 eV in r²SCAN, and it wasn't relaxed in that state. For the Si vacancy, at the interface: the final single point at its highest point along [100] is magnetic, which lowers it by 0.26 eV in r²SCAN, and it wasn't relaxed in that state. For the Si vacancy, in the perfect crystal: the final single point at its lowest form is magnetic, which lowers it by 0.19 eV in r²SCAN, and it wasn't relaxed in that state. For the Si vacancy, in the perfect crystal: the final single point at its highest point in any direction is magnetic, which lowers it by 0.16 eV in r²SCAN, and it wasn't relaxed in that state. r²SCAN gives CoSi moments here that are probably that functional's error, and which have moved its values at such interfaces by up to about 30%. So the other methods are the better guide.", "r²SCAN": -1.35, "PBEsol": -1.53, "RPBE": -1.23}, {"member": "the Co vacancy", "note": "For the Co vacancy, at the interface: in r²SCAN, the cell without the defect is magnetic, which may be an artefact. For the Co vacancy, at the interface: the final single point at its lowest form is magnetic, which lowers it by 0.11 eV in r²SCAN, and it wasn't relaxed in that state. For the Co vacancy, at the interface: the final single point at its highest point along [100] is magnetic, which lowers it by 0.31 eV in r²SCAN, and it wasn't relaxed in that state. For the Co vacancy, in the perfect crystal: the final single point at its highest point in any direction may be in another electronic state than the one that was relaxed, or differ by its mesh. Its largest force is 0.56 eV/Å. r²SCAN gives CoSi moments here that are probably that functional's error, and which have moved its values at such interfaces by up to about 30%. So the other methods are the better guide.", "r²SCAN": -0.81, "PBEsol": -0.78, "RPBE": -0.68}], "agreement": {"margin": 0.05, "all methods": {"on_each_member's_sign": {"agree": 2, "disagree": 0}, "on_each_pair's_order": {"agree": 1, "disagree": 0}}, "PBEsol against r²SCAN": {"on_each_member's_sign": {"agree": 2, "disagree": 0}, "on_each_pair's_order": {"agree": 1, "disagree": 0}, "mean_difference": -0.075, "mean_absolute_difference_as_percent_of_the_mean_size": 9.7, "mean_absolute_difference_in_changes_between_members_as_percent_of_their_mean_size": 38.9}, "RPBE against r²SCAN": {"on_each_member's_sign": {"agree": 2, "disagree": 0}, "on_each_pair's_order": {"agree": 1, "disagree": 0}, "mean_difference": 0.125, "mean_absolute_difference_as_percent_of_the_mean_size": 11.6, "mean_absolute_difference_in_changes_between_members_as_percent_of_their_mean_size": 1.9}}}, {"quantity": "migration barrier in the easiest direction less the perfect crystal's, in eV", "methods_and_checks": ["r²SCAN forms and saddles in the DFT code, from a learned potential's search, with the other methods as single points on those structures, scaled to their own lattices. They're at 0 K, with one defect in a small periodic cell. Each migration barrier counts from the lowest state in its own cell, so an interface that binds the mover can have a higher one than the crystal and still carry more. A migration barrier leaves out the cost of forming the defect. Antisites weren't sought beside a guest, while one of the host's own defects stands for any small group that was found with that atom less or more. Guests weren't tried inside the liner or cap. This sort missed its lab check, of activation energies along wires' interfaces. Differences between liners or caps were off by 0.39 eV, or 128% of their measured size. Real liners and caps are often amorphous, and ours are crystals."], "members": [{"member": "the Si vacancy", "note": "At the interface its lowest form is Co on Si and an empty site of Co, which in r²SCAN is 0.25 eV under the lowest listed one with no antisite. For the Si vacancy, at the interface: in r²SCAN, the cell without the defect is magnetic, which may be an artefact. For the Si vacancy, at the interface: the final single point at its lowest form is magnetic, which lowers it by 0.24 eV in r²SCAN, and it wasn't relaxed in that state. For the Si vacancy, at the interface: the final single point at its highest point along [100] is magnetic, which lowers it by 0.26 eV in r²SCAN, and it wasn't relaxed in that state. For the Si vacancy, in the perfect crystal: the final single point at its lowest form is magnetic, which lowers it by 0.19 eV in r²SCAN, and it wasn't relaxed in that state. For the Si vacancy, in the perfect crystal: the final single point at its highest point in any direction is magnetic, which lowers it by 0.16 eV in r²SCAN, and it wasn't relaxed in that state. r²SCAN gives CoSi moments here that are probably that functional's error, and which have moved its values at such interfaces by up to about 30%. So the other methods are the better guide.", "r²SCAN": 0.86, "PBEsol": 0.95, "RPBE": 0.85}, {"member": "the Co vacancy", "note": "For the Co vacancy, at the interface: in r²SCAN, the cell without the defect is magnetic, which may be an artefact. For the Co vacancy, at the interface: the final single point at its lowest form is magnetic, which lowers it by 0.11 eV in r²SCAN, and it wasn't relaxed in that state. For the Co vacancy, at the interface: the final single point at its highest point along [100] is magnetic, which lowers it by 0.31 eV in r²SCAN, and it wasn't relaxed in that state. For the Co vacancy, in the perfect crystal: the final single point at its highest point in any direction may be in another electronic state than the one that was relaxed, or differ by its mesh. Its largest force is 0.56 eV/Å. r²SCAN gives CoSi moments here that are probably that functional's error, and which have moved its values at such interfaces by up to about 30%. So the other methods are the better guide.", "r²SCAN": -0.4, "PBEsol": -0.15, "RPBE": -0.27}], "agreement": {"margin": 0.05, "all methods": {"on_each_member's_sign": {"agree": 2, "disagree": 0}, "on_each_pair's_order": {"agree": 1, "disagree": 0}}, "PBEsol against r²SCAN": {"on_each_member's_sign": {"agree": 2, "disagree": 0}, "on_each_pair's_order": {"agree": 1, "disagree": 0}, "mean_difference": 0.17, "mean_absolute_difference_as_percent_of_the_mean_size": 27.0, "mean_absolute_difference_in_changes_between_members_as_percent_of_their_mean_size": 12.7}, "RPBE against r²SCAN": {"on_each_member's_sign": {"agree": 2, "disagree": 0}, "on_each_pair's_order": {"agree": 1, "disagree": 0}, "mean_difference": 0.06, "mean_absolute_difference_as_percent_of_the_mean_size": 11.1, "mean_absolute_difference_in_changes_between_members_as_percent_of_their_mean_size": 11.1}}}, {"quantity": "activation energy of that mover's dilute flux in the easiest direction less the perfect crystal's, in eV (with the segregation energy counted)", "methods_and_checks": ["r²SCAN forms and saddles in the DFT code, from a learned potential's search, with the other methods as single points on those structures, scaled to their own lattices. They're at 0 K, with one defect in a small periodic cell. Each migration barrier counts from the lowest state in its own cell, so an interface that binds the mover can have a higher one than the crystal and still carry more. A migration barrier leaves out the cost of forming the defect. Antisites weren't sought beside a guest, while one of the host's own defects stands for any small group that was found with that atom less or more. Guests weren't tried inside the liner or cap. This sort missed its lab check, of activation energies along wires' interfaces. Differences between liners or caps were off by 0.39 eV, or 128% of their measured size. Real liners and caps are often amorphous, and ours are crystals. "], "members": [{"member": "the Si vacancy", "note": "At the interface its lowest form is Co on Si and an empty site of Co, which in r²SCAN is 0.25 eV under the lowest listed one with no antisite. For the Si vacancy, at the interface: in r²SCAN, the cell without the defect is magnetic, which may be an artefact. For the Si vacancy, at the interface: the final single point at its lowest form is magnetic, which lowers it by 0.24 eV in r²SCAN, and it wasn't relaxed in that state. For the Si vacancy, at the interface: the final single point at its highest point along [100] is magnetic, which lowers it by 0.26 eV in r²SCAN, and it wasn't relaxed in that state. For the Si vacancy, in the perfect crystal: the final single point at its lowest form is magnetic, which lowers it by 0.19 eV in r²SCAN, and it wasn't relaxed in that state. For the Si vacancy, in the perfect crystal: the final single point at its highest point in any direction is magnetic, which lowers it by 0.16 eV in r²SCAN, and it wasn't relaxed in that state. r²SCAN gives CoSi moments here that are probably that functional's error, and which have moved its values at such interfaces by up to about 30%. So the other methods are the better guide.", "r²SCAN": -0.48, "PBEsol": -0.58, "RPBE": -0.39}, {"member": "the Co vacancy", "note": "For the Co vacancy, at the interface: in r²SCAN, the cell without the defect is magnetic, which may be an artefact. For the Co vacancy, at the interface: the final single point at its lowest form is magnetic, which lowers it by 0.11 eV in r²SCAN, and it wasn't relaxed in that state. For the Co vacancy, at the interface: the final single point at its highest point along [100] is magnetic, which lowers it by 0.31 eV in r²SCAN, and it wasn't relaxed in that state. For the Co vacancy, in the perfect crystal: the final single point at its highest point in any direction may be in another electronic state than the one that was relaxed, or differ by its mesh. Its largest force is 0.56 eV/Å. r²SCAN gives CoSi moments here that are probably that functional's error, and which have moved its values at such interfaces by up to about 30%. So the other methods are the better guide.", "r²SCAN": -1.21, "PBEsol": -0.94, "RPBE": -0.95}], "agreement": {"margin": 0.05, "all methods": {"on_each_member's_sign": {"agree": 2, "disagree": 0}, "on_each_pair's_order": {"agree": 1, "disagree": 0}}, "PBEsol against r²SCAN": {"on_each_member's_sign": {"agree": 2, "disagree": 0}, "on_each_pair's_order": {"agree": 1, "disagree": 0}, "mean_difference": 0.085, "mean_absolute_difference_as_percent_of_the_mean_size": 21.9, "mean_absolute_difference_in_changes_between_members_as_percent_of_their_mean_size": 50.7}, "RPBE against r²SCAN": {"on_each_member's_sign": {"agree": 2, "disagree": 0}, "on_each_pair's_order": {"agree": 1, "disagree": 0}, "mean_difference": 0.175, "mean_absolute_difference_as_percent_of_the_mean_size": 20.7, "mean_absolute_difference_in_changes_between_members_as_percent_of_their_mean_size": 23.3}}}]}